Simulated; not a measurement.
{"reaction": "GaH(C2H5)2 + BH3 → GaH2(C2H5) + BH2CH2CH3", "what": "Exchange of ligands in the gas: C2H5 on Ga changes places with H on the B of BH3.", "about": "One reaction of two uncharged molecules in the gas. The first is a precursor for atomic layer or chemical vapour deposition, a fragment of one or the product of its earlier exchanges, and the other a co-reactant, etchant, by-product or radical that it may meet. Such reactions run where doses overlap, and are only analogues of those on a surface. The reaction was listed by rule, so the same pair may react faster in another way, and its molecules may never have been made. Each is taken as a monomer, though some, such as BH3 and many of Al's, dimerise. Formulas show which atoms are joined, and no multiple bonds.", "method": {"program": "PySCF 2.15.1, in Gaussian basis sets with density fitting. Elements beyond Kr have scalar-relativistic core potentials, and lighter ones no relativity.", "search": "The learned potential OrbMol-v2 searched each molecule's shapes, conformers and spins. It sought the path from random guesses with the bonds half made, and by drawing the free molecules together, and followed each saddle down on both sides. Isomers of one complex are taken to interconvert freely.", "structures": "The lowest few forms of each molecule and the lowest path's saddles were relaxed in ωB97X-D3(BJ), in def2-TZVP with def2-SVP on C and H. So were that path's intermediates, and the reactants' complex and the deepest one where the potential binds them by over 34 kJ/mol, in one whole spin. That functional also gave the harmonic vibrations (by finite differences), the dipoles, the Mayer bond orders and the Hirshfeld charges, whose free atoms are spherical, spin-restricted Hartree–Fock ones.", "energies": "Single points on those structures in def2-TZVPD, with no counterpoise correction. ωB97M-V is the main method, and each molecule has the spin that is lowest in it. Open shells are unrestricted, and so is a singlet saddle, pair's complex or molecule with a partly filled d shell, where ωB97X-D3(BJ) finds that lower. Those states were tested for stability only in that functional, from which the others start. The d⁰ molecules of Cr, Ru and Os were tested too, unless a doubt says otherwise, but are taken as open shells only where all four functionals prefer that by 8 kJ/mol or more, since exact exchange favours it. Other singlet molecules are restricted and untested. r²SCAN has no exact exchange, and usually puts barriers too low. Spin–orbit coupling is left out, but for the levels of free O, OH and halogen atoms, which are from separate first-order PBE0 runs in our DFT code.", "CCSD(T)": "On restricted Hartree–Fock orbitals with a frozen core, in def2-TZVPP, plus MP2's change on going to def2-QZVPP. It isn't extrapolated to a complete basis. Transition metals' outer s and p shells, and the d shells of Ga to Br and In to I, are correlated in these valence bases with no counterpoise correction, which overbinds their saddles and complexes (by up to 26 kJ/mol, or 39%, in a few tests in MP2).", "thermal_terms": "Ideal gases at 1 bar, of rigid rotors with unscaled harmonic vibrations, each in one conformer. The entropy of modes under about 100 cm⁻¹ is damped by Grimme's formula. All the methods share these terms.", "rates": "Transition-state theory from the free reactants over each saddle, with Eckart's tunnelling. That is in series with their meeting, as hard spheres 5 Å across, and with the products' parting, by detailed balance with such a meeting (or for a single product, with its falling apart at kT/h). They're forward rates, in the limit of high pressure, with any complex in a steady state. An error of 10 kJ/mol changes one eightfold at 300 °C. The shared entropies' error can be tenfold too, and isn't in the spread."}, "known_errors": ["Against measurements on small molecules, ωB97M-V missed three of our five marks. Its reaction enthalpies are off by 7 kJ/mol on average (8%) in 27 cases with no transition metal, which passed, and by 20 (24%) in 14 with one, which missed. Its 16 rates of abstraction are off threefold on average, which passed. Its 12 other rates are off twentyfold, and their changes between like cases by 106%, which missed. The worst are its only two of transition metals: Ti(NMe2)4 with NH3 is ten million times too slow, for no known reason, and Fe(CO)4 with H2, which changes spin, 20,000 times too fast. Its 20 activation energies are off by 7 kJ/mol (42%), which missed. In that order CCSD(T), which lacks that Ti case, is off by 6%, 16%, elevenfold, eightfold and 21%. Four more cases have no calculated rate. Nearly all the rates are of silanes and germanes, and none is of Mo, W, Ru, Rh or Ir, nor of an exchange between centres, a silylation, an addition to an oxo or a transfer of O.", "In 47 random cases with a rate, most of them small, a separate search from other random starts gave one over ten times higher in 1 (2%), by 300,000 times, and over ten times lower in 2.", "DFT refines only the potential's lowest saddle for a stage, unless that fails. "], "molecules": {"GaH(C2H5)2": {"spin": "singlet", "reacting_bonds": ["Ga–C 1.97 Å, order 1.01"], "charges_e": ["Ga +0.46"], "dipole_D": 0.68, "symmetry_number": 1}, "BH3": {"spin": "singlet", "reacting_bonds": ["B–H 1.20 Å, order 0.98"], "charges_e": ["B +0.18"], "dipole_D": 0.0, "symmetry_number": 6}, "GaH2(C2H5)": {"spin": "singlet", "reacting_bonds": ["Ga–H 1.57 Å, order 0.95"], "charges_e": ["Ga +0.42"], "dipole_D": 0.78, "symmetry_number": 1}, "BH2CH2CH3": {"spin": "singlet", "reacting_bonds": ["B–C 1.56 Å, order 1.10"], "charges_e": ["B +0.17"], "dipole_D": 0.69, "symmetry_number": 1}}, "reaction_enthalpy_at_298_K_kJ_mol": {"ωB97M-V": -30.9, "PW6B95-D3(BJ)": -31.1, "PBE0-D3(BJ)": -32.9, "r²SCAN-D4": -32.5, "CCSD(T)": -20.9, "range": "12.0 kJ/mol, 40% of their mean size", "signs": "agree"}, "of_which_zero_point_kJ_mol": 0.7, "reaction_entropy_at_298_K_J_mol_K": 30.8, "ωB97M-V_reaction_free_energy_at_1_bar_kJ_mol": {"100 °C": -42.9, "200 °C": -46.7, "300 °C": -50.6, "400 °C": -54.6}, "paths": [{"whole_spin": "singlet", "tries": 88, "path": "The lowest found. A lower one may exist.", "stages": [{"no_barrier": "On the potential the free reactants can fall together into an intermediate with both the old and the new bonds with no barrier. ωB97X-D3(BJ) single points at 23 places on that approach, from +2 to -135 kJ/mol over those molecules in their lowest spins, show none over 4 kJ/mol, though one between two of them wouldn't show, and that functional and basis tend to bind more than ωB97M-V does."}, {"no_barrier": "On the potential the free products can fall together into an intermediate with both the old and the new bonds with no barrier. ωB97X-D3(BJ) single points at 21 places on that approach, from +2 to -110 kJ/mol over those molecules in their lowest spins, show none over 4 kJ/mol, though one between two of them wouldn't show, and that functional and basis tend to bind more than ωB97M-V does."}], "lowest_complexes_found": [{"what": "the reactants' complex", "enthalpy_over_the_free_reactants_at_298_K_kJ_mol": {"ωB97M-V": -146.6, "PW6B95-D3(BJ)": -158.3, "PBE0-D3(BJ)": -164.9, "r²SCAN-D4": -164.9, "range": "18.3 kJ/mol, 12% of their mean size", "signs": "agree"}, "entropy_at_298_K_J_mol_K": -160.7, "parting": ["Ga–C 1.96 Å, order 1.04", "B–H 1.28 Å, order 0.54"], "forming": ["Ga–H 1.80 Å, order 0.40", "B–C 3.52 Å, order 0.00"], "other_bonds_between_the_two": ["Ga–B 2.22 Å, order 0.35", "H–B 1.28 Å, order 0.54"], "charge_on_the_first_reactants_atoms_e": 0.25}, {"what": "the products' complex", "enthalpy_over_the_free_reactants_at_298_K_kJ_mol": {"ωB97M-V": -146.0, "PW6B95-D3(BJ)": -156.7, "PBE0-D3(BJ)": -165.0, "r²SCAN-D4": -164.1, "range": "19.0 kJ/mol, 12% of their mean size", "signs": "agree"}, "entropy_at_298_K_J_mol_K": -166.2, "parting": ["Ga–C 3.40 Å, order 0.00", "B–H 1.31 Å, order 0.52"], "forming": ["Ga–H 1.77 Å, order 0.43", "B–C 1.60 Å, order 1.10"], "other_bonds_between_the_two": ["Ga–B 2.22 Å, order 0.36", "Ga–H 1.77 Å, order 0.43"], "charge_on_the_first_reactants_atoms_e": 0.16}, {"what": "an intermediate with both the old and the new bonds", "enthalpy_over_the_free_reactants_at_298_K_kJ_mol": {"ωB97M-V": -113.0, "PW6B95-D3(BJ)": -123.1, "PBE0-D3(BJ)": -130.7, "r²SCAN-D4": -130.6, "range": "17.7 kJ/mol, 14% of their mean size", "signs": "agree"}, "entropy_at_298_K_J_mol_K": -163.3, "parting": ["Ga–C 2.29 Å, order 0.32", "B–H 1.31 Å, order 0.48"], "forming": ["Ga–H 1.74 Å, order 0.46", "B–C 1.68 Å, order 0.82"], "other_bonds_between_the_two": ["Ga–B 2.22 Å, order 0.31"], "charge_on_the_first_reactants_atoms_e": 0.25}]}], "rates": {"no_saddle": "The methods enter only by the reaction's free energy, so their agreement says nothing of the rate's error.", "°C": [100, 200, 300, 400], "log10_rate_constant_cm3_per_molecule_and_s": {"hard spheres": [-9.2, -9.2, -9.1, -9.1]}, "ωB97M-V_log10_chance_per_collision": [0.0, 0.0, 0.0, 0.0], "ωB97M-V_limited_at_300_°C_by": "the reactants' meeting, so this is only a ceiling, and the need to line up can make the real rate far lower"}, "run_times": ["search over shapes, conformers and spins, with the learned potential OrbMol-v2, 4 runs (4 to 16 atoms): 12 to 64 s each on 4 vCPUs (AMD EPYC).", "ωB97X-D3(BJ) relaxations and vibrations, and single points in four functionals, in PySCF (16 atoms): 351 s on 8 vCPUs (AMD EPYC).", "ωB97X-D3(BJ) relaxations and vibrations, and single points in four functionals, in PySCF, 3 runs (4 to 10 atoms): 14 to 163 s each on 4 vCPUs (AMD EPYC).", "search for a reaction's path, with the learned potential OrbMol-v2 (20 atoms): 463 s on 16 vCPUs (Intel Xeon).", "ωB97X-D3(BJ) single points along a path, in PySCF, 2 runs (20 atoms): 185 to 208 s each on 8 vCPUs (AMD EPYC).", "ωB97X-D3(BJ) relaxation of a complex, its vibrations, and single points in four functionals, in PySCF, 3 runs (20 atoms): 587 to 1,367 s each on 8 vCPUs (AMD EPYC).", "CCSD(T) in a triple-zeta basis, and MP2 in that and a quadruple-zeta one, in PySCF (16 atoms): 986 s on 16 vCPUs (AMD EPYC).", "CCSD(T) in a triple-zeta basis, and MP2 in that and a quadruple-zeta one, in PySCF, 2 runs (4 to 10 atoms): 5 to 103 s each on 4 vCPUs (AMD EPYC, Intel Xeon).", "CCSD(T) in a triple-zeta basis, and MP2 in that and a quadruple-zeta one, in PySCF (10 atoms): 222 s on 8 vCPUs (AMD EPYC)."]}